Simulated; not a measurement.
{"material": "a (111) superlattice of perovskite BaTiO₃ and CaTiO₃, with 1 and 1 planes of cations in turn, stress-free", "wanted": "its energy against competing phases", "series": ["a (hkl) superlattice of perovskite BaTiO₃ and CaTiO₃, with 1 and 1 planes of cations in turn, stress-free: the layers' plane changes", "a (111) superlattice of perovskite BaTiO₃ and another oxide, with 1 and 1 planes of cations in turn, stress-free: that oxide changes", "a (111) superlattice of perovskite BaTiO₃ and CaTiO₃, stress-free: the number of planes of each changes"], "method": "Plane-wave PAW DFT in VASP 6.6.1 (a patched build, r10), at 0 K and without spin, in a neutral periodic cell, Ba₄Ca₄Ti₈O₂₄. It has a cutoff of 600 eV, mostly the GW potentials, a correction for Pulay stress, and 8 k-points, moved a quarter of a step off Γ. The learned potential PET-MAD searched for distortions from 34 shaken starts, and PBEsol relaxed its lowest 2 minima and went on from the lowest. Each functional relaxed the atoms and the lattice itself, and went on downhill wherever a vibration at Γ was unstable, alone or with a strain, whose stiffness was taken from the learned potential. So only distortions with this cell's period were tried. Each other phase has its own search and relaxations, in a cell and on a k-mesh of its own. HSE06's energies are for the r²SCAN+rVV10 structures, as PBEsol's on a fine k-mesh plus the hybrid's change from it on a coarse one.", "definitions": "A formula unit is that of the undoped host, BaTiO₃, with its share of any added or missing atoms. Energies have no zero-point or thermal part, and no surfaces. A cell's framework is the bonds of the cations on Ti's sites, up to 1.3 times each one's mean length. The cell counts as its phase while it keeps most of the ideal framework's bonds, gains few others, and keeps roughly its shape, so it may be tilted, distorted, or rebuilt around a dopant. Coordinations are Hoppe's effective ones. Other compounds of these elements, which weren't tried, may lie lower.", "known_errors": ["These energies have no check against measurements for such oxides.", "No superlattice has a check against measurements.", "In four cases, finer k-meshes moved these energies by up to 1.5 meV per formula unit (6% of that difference), and HSE06's by up to 4 meV (1% of that one).", "The learned potential slightly favours polar forms. Of the first 135 cells that were searched again from another seed, two ended lower, by 1 and 4 meV per formula unit. "], "a_formula_unit_could_split_into": {"perovskite BaTiO₃": 0.5, "perovskite CaTiO₃": 0.5}, "its energy over the compounds into which it could split, in meV per formula unit": {"r²SCAN+rVV10": 233.5, "PBEsol": 197.0, "LDA": 224.3, "HSE06": 207.4, "methods_agree_on_the_sign": "yes"}, "each_phase_in_r²SCAN+rVV10": {"perovskite": {"space_group": "R3", "a_b_c_A": [3.929, 3.929, 3.929], "volume_per_formula_unit_A3": 60.66, "mean_bond_A_and_coordination": {"Ba": [2.77, 11.6], "Ca": [2.563, 7.7], "Ti": [1.947, 5.4]}, "framework's_bonds": {"ideal": 48, "lost": 0, "new": 0}, "largest_shift_from_an_ideal_site_A": 0.32, "HSE06_gap_eV": 4.13}, "perovskite BaTiO₃": {"space_group": "R3m", "a_b_c_A": [4.005, 4.005, 4.007], "volume_per_formula_unit_A3": 64.27, "mean_bond_A_and_coordination": {"Ba": [2.829, 11.9], "Ti": [1.952, 5.1]}, "framework's_bonds": {"ideal": 24, "lost": 0, "new": 0}, "largest_shift_from_an_ideal_site_A": 0.19, "HSE06_gap_eV": 3.87}, "perovskite CaTiO₃": {"space_group": "Pnma", "a_b_c_A": [3.813, 3.813, 3.802], "volume_per_formula_unit_A3": 55.25, "mean_bond_A_and_coordination": {"Ca": [2.462, 7.7], "Ti": [1.953, 6.0]}, "framework's_bonds": {"ideal": 24, "lost": 0, "new": 0}, "largest_shift_from_an_ideal_site_A": 0.44, "HSE06_gap_eV": 3.97}}, "run_times": ["a search with the learned potential PET-MAD, 3 runs (20 to 40 atoms): 81 to 182 s each on 16 vCPUs (AMD EPYC, Intel Xeon).", "PBEsol relaxation in VASP, 3 runs (40 atoms): 219 to 458 s each on 32 vCPUs (AMD EPYC).", "PBEsol forces on displaced atoms in VASP, 2 runs (40 atoms): 971 to 1,043 s each on 32 vCPUs (Intel Xeon).", "r²SCAN+rVV10 relaxation in VASP (40 atoms): 971 s on 32 vCPUs (AMD EPYC).", "PBEsol permittivity and Born charges by perturbation theory in VASP, 2 runs (40 atoms): 1,523 to 1,638 s each on 32 vCPUs (AMD EPYC).", "r²SCAN+rVV10 forces on displaced atoms in VASP, 2 runs (40 atoms): 1,198 to 1,449 s each on 32 vCPUs (AMD EPYC, Intel Xeon).", "r²SCAN+rVV10 relaxation under constant forces in VASP, 2 runs (40 atoms): 1,641 to 1,873 s each on 32 vCPUs (AMD EPYC, Intel Xeon).", "r²SCAN+rVV10 levels on a fine mesh in VASP (40 atoms): 857 s on 32 vCPUs (AMD EPYC).", "PBEsol relaxation under constant forces in VASP, 2 runs (40 atoms): 436 to 633 s each on 32 vCPUs (AMD EPYC).", "PBEsol levels on a fine mesh in VASP, 2 runs (40 atoms): 401 to 590 s each on 32 vCPUs (AMD EPYC, Intel Xeon).", "LDA relaxation in VASP (40 atoms): 607 s on 32 vCPUs (Intel Xeon).", "LDA forces on displaced atoms in VASP (40 atoms): 757 s on 32 vCPUs (AMD EPYC).", "LDA permittivity and Born charges by perturbation theory in VASP (40 atoms): 1,929 s on 32 vCPUs (AMD EPYC).", "LDA relaxation under constant forces in VASP, 2 runs (40 atoms): 473 to 527 s each on 32 vCPUs (AMD EPYC).", "LDA levels on a fine mesh in VASP (40 atoms): 433 s on 32 vCPUs (AMD EPYC).", "HSE06 single point in VASP, 3 runs (20 to 40 atoms): 410 to 1,169 s each on 32 vCPUs (AMD EPYC).", "dielectric-dependent hybrid single point in VASP (40 atoms): 719 s on 32 vCPUs (Intel Xeon).", "PBEsol relaxation in VASP, 6 runs (20 atoms): 103 to 265 s each on 16 vCPUs (AMD EPYC, Intel Xeon).", "PBEsol forces on displaced atoms in VASP, 4 runs (20 atoms): 582 to 845 s each on 16 vCPUs (AMD EPYC).", "r²SCAN+rVV10 relaxation in VASP, 2 runs (20 atoms): 628 to 630 s each on 16 vCPUs (AMD EPYC).", "PBEsol permittivity and Born charges by perturbation theory in VASP, 2 runs (20 atoms): 872 to 1,120 s each on 16 vCPUs (AMD EPYC, Intel Xeon).", "r²SCAN+rVV10 forces on displaced atoms in VASP, 5 runs (20 atoms): 498 to 1,066 s each on 16 vCPUs (AMD EPYC, Intel Xeon).", "LDA relaxation in VASP, 2 runs (20 atoms): 141 to 174 s each on 16 vCPUs (AMD EPYC, Intel Xeon).", "LDA forces on displaced atoms in VASP, 3 runs (20 atoms): 151 to 623 s each on 16 vCPUs (AMD EPYC).", "PBEsol levels on a fine mesh in VASP, 2 runs (20 atoms): 107 to 291 s each on 16 vCPUs (AMD EPYC, Intel Xeon)."]}